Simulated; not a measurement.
{"what": "One Ar atom of 15 eV hits bare Si(100), with buckled dimers (p(2×2)), along the normal, as an ion from a plasma would", "aimed_at": "a point 0.1 Å from the middle of the widest gap between the top atoms", "series": "Other records change one of the energy, the projectile, the angle, the aim and the surface.", "method": "Born–Oppenheimer dynamics on r²SCAN forces from plane-wave PAW DFT in VASP, at a cutoff of 400 eV, with the PAW files Si_GW, H_GW and Ar_GW, the Γ point, Gaussian smearing of 0.08 eV and no dipole correction. Our script moved the atoms by velocity Verlet, with a varying time step. The slab was relaxed in r²SCAN, to forces of 0.04 eV/Å, and starts at rest, with no thermal or zero-point motion. The Ar arrives as a neutral atom with 15 eV far from the surface, and stands for an ion that has been neutralised on its way in. The atoms at the slab's back are on weak springs, with friction and a mass of at least 16 daltons, so that they take up the shock as a deep solid would. Atoms over 6.1 Å to the side of the first contact have a weaker friction, which takes up what would have spread sideways, unless the projectile has touched them or they're off their sites. Spin-polarised states are tried as atoms come loose. They're also tried every 70 steps while a bond is broken. If a trial's state is lower, and the atom or group that gains the moment is loose, that gets the difference back as motion, having been pulled back by too high a state. Otherwise the difference is lost. Whatever comes clear of the slab is taken out of the cell, and its energy is corrected for the rest of its way by calculating it and the slab apart. The run ends 60 fs after the last atom had 1 eV or was on its way out, or at a limit of time or steps. It goes on for up to 510 fs after the hardest collision while a halogen, or a projectile heavier than He, is driven in and most of the energy is potential, since it may then rebound. If a bond has changed, an atom other than H is over 2 Å from its place, or the slab has gained or lost an atom, it's then relaxed with its back held, which is a sudden quench.", "surface": "The slab was cut from the bulk crystal, with 7 atomic layers and an H-capped back. The lowest 2 layers and their H are held. The p(2×2) buckling stands in for the real face's closely related c(4×2). For this impact it was repeated sideways, to 2 times the area and thickened by 2.7 Å of its crystal. The cell is Si₁₄₄H₃₂, over 236 Å², and 11.9 Å thick. Here only 64 atoms count as its back, and the rest are free.", "known_errors": "This is one trajectory, and no yield or mean. The first collision changes smoothly with the aim and the energy, but what leaves and what damage stays can change wholly with a shift of a few tenths of an Å, as a real surface's vibrations would bring. The surface is undamaged, where one under a plasma is soon disordered. The electrons stay in their ground state, so an ion's neutralisation energy and any heating of the electrons are left out. Along the part of its path that lies no more than 1 Å outside the slab, Lindhard and Scharff's formula puts the projectile's loss to them at 0.6 eV (4% of its energy), which is only a rough guide for so slow an atom. The usual cells' sizes and frictions were tested with the learned potential NEP89 and a ZBL repulsion, on 780 impacts of Ar at 25 to 75 eV on 13 surfaces, against cells of about 800 to 1,500 atoms, which for the amorphous ones were wider but no deeper. The projectile's fate was the same in 97%, and the energy that it kept differed by a mean 0.4% of the impact's. Where either cell lost an atom off its top, both lost as many in about 70%. The counts of broken bonds differed by 28% of their mean. This sort of impact hasn't been checked against measurements.", "doubts": ["Some of these results are doubtful; see the notes after them."], "depths": "Depths count down from the host's top, which is the highest atom of its own elements in the slab at rest, outside any loose molecule, and are negative above that. Bonds are judged by distance.", "first_atoms_near_the_line_of_flight_in_r²SCAN": [{"atom": "Si", "depth_Å": 1.45, "off_the_line_by_Å": 2.0, "bonded_to": "4 Si", "its_shortest_bond_Å": 2.33}, {"atom": "Si", "depth_Å": 2.67, "off_the_line_by_Å": 0.1, "bonded_to": "4 Si", "its_shortest_bond_Å": 2.38}, {"atom": "Si", "depth_Å": 4.08, "off_the_line_by_Å": 1.83, "bonded_to": "4 Si", "its_shortest_bond_Å": 2.37}, {"atom": "Si", "depth_Å": 6.91, "off_the_line_by_Å": 1.85, "bonded_to": "4 Si", "its_shortest_bond_Å": 2.34}], "outcome_in_r²SCAN": "The Ar is reflected, and keeps 0.47 eV (3.1% of its energy). Nothing else leaves within 702 fs. No bond is left broken or new.", "the_trajectory_in_r²SCAN": {"fs": 702, "steps": 247, "the_projectile's_greatest_depth_Å": 1.5, "its_closest_approaches_Å": {"Si": 1.82}, "falls_to_a_lower_electronic_state": ["0.04 eV at 600 fs"], "what_came_clear": [{"what": "Ar", "through": "the top", "clear_after_fs": 594, "kinetic_energy_far_away_eV": 0.47, "degrees_from_the_normal": 11, "turned_by_degrees": 169, "cost_of_the_rest_of_its_way_when_taken_out_eV": 0.02}], "greatest_kinetic_energy_of_one_of_the_slab's_atoms_eV": {"Si": {"in_the_trajectory": 3.55, "from_a_head-on_collision_of_two_free_atoms": 14.54}}, "where_the_energy_is_at_the_end_eV": {"the_motion_of_all_that_left": 0.47, "the_motion_of_all_that_stayed": 4.15, "potential_energy": 4.55, "taken_up_by_friction": 6.04, "lost_in_changes_of_electronic_state": 0.04, "lost_by_the_total's_error": -0.24}, "some_steps": {"columns": ["fs", "the projectile's depth, Å", "its kinetic energy, eV", "its nearest atom, Å", "the slab's kinetic energy, eV", "the potential energy, eV"], "rows": [[1.3, -2.19, 15.03, "Si 3.81", 0.0, -0.02], [8.9, -1.54, 14.98, "Si 3.47", 0.0, 0.04], [16.6, -0.89, 14.7, "Si 3.08", 0.0, 0.36], [24.4, -0.24, 13.59, "Si 2.63", 0.02, 1.48], [32.8, 0.4, 10.21, "Si 2.31", 0.24, 4.65], [46.5, 1.14, 2.66, "Si 1.82", 3.18, 9.28], [87.7, 1.5, 0.03, "Si 2.85", 6.57, 8.49], [212.7, 1.26, 0.04, "Si 3.09", 4.91, 9.1], [338.7, 0.24, 0.24, "Si 2.92", 3.19, 9.31], [464.7, -1.24, 0.39, "Si 3.54", 2.67, 8.35], [587.7, -3.04, 0.49, "Si 4.13", 3.1, 6.53], [629.7, null, null, null, 4.16, 5.16], [671.7, null, null, null, 4.62, 4.34]]}}, "the_hardest_collision": {"about": "The step with the greatest force on the projectile, before anything had left. Its potential energy counts from the slab at rest and the projectile far away, and is a single point in each method on r²SCAN's structures. ", "fs": 46.5, "depth_Å": 1.14, "nearest_atom": "Si", "distance_Å": 1.82, "r²SCAN_force_eV_per_Å": 11.9, "the_projectile's_kinetic_energy_eV": 2.66, "potential_energy_eV": {"r²SCAN": 9.28, "r²SCAN+rVV10": 9.09, "PBEsol": 8.46, "RPBE": 9.72}, "the_methods'_spread": "1.26 eV, which is 8% of the impact's energy"}, "starting_structure": {"about": "36 atoms at and beneath the first contact, relaxed in r²SCAN. All places are in Cartesian Å, with x and y from the aim, and z from the host's top. The line of flight crosses x = y = 0 at z = -0.01.", "cell": [[10.872, 10.872, 0.0], [-10.872, 10.872, 0.0], [0.0, 0.0, 25.9]], "r²SCAN_gap_on_these_k-points_eV": 0.43, "atoms": ["Si -3.27 0.42 0.00", "Si 2.17 -5.02 0.00", "Si 3.07 -0.48 -0.01", "Si 4.63 -2.05 -0.70", "Si -0.80 3.39 -0.71", "Si 0.61 -3.46 -0.71", "Si -4.83 1.98 -0.71", "Si -1.60 1.33 -1.43", "Si 3.83 -4.11 -1.43", "Si -4.18 -1.24 -1.43", "Si 1.26 4.20 -1.44", "Si 1.42 -1.40 -1.45", "Si 3.99 1.17 -1.45", "Si -1.45 -4.27 -1.45", "Si -4.01 4.04 -1.45", "Si -2.81 -2.75 -2.67", "Si -0.09 -0.04 -2.67", "Si 2.62 2.69 -2.68", "Si 2.63 -2.76 -2.98", "Si -2.80 2.68 -2.98", "Si 5.35 -0.04 -2.98", "Si -0.09 5.40 -2.98", "Si -0.09 -5.47 -2.98", "Si -5.53 -0.04 -2.98", "Si 1.25 1.34 -4.08", "Si -1.43 -1.42 -4.08", "Si 3.97 -1.37 -4.31", "Si -1.47 4.06 -4.31", "Si 1.29 -4.13 -4.31", "Si -4.15 1.30 -4.31", "Si 2.57 0.02 -5.55", "Si -0.07 2.66 -5.55", "Si -0.11 -2.74 -5.55", "Si -2.75 -0.09 -5.55", "Si -1.43 1.30 -6.90", "Si 1.25 -1.37 -6.91"]}, "notes_on_the_results": {"doubts": ["The run reached its limit of time at 702 fs, so more might yet have happened."]}, "run_times": ["r²SCAN relaxation in VASP (176 atoms): 1,310 s on 32 vCPUs (Intel Xeon).", "single points of a free atom or molecule in VASP, in several spin states (r²SCAN) (1 atoms): 32 s on 16 vCPUs (AMD EPYC).", "a leg of a r²SCAN trajectory in VASP, 4 runs (177 atoms): 2,049 to 7,393 s each on 32 vCPUs (AMD EPYC, Intel Xeon).", "single points in VASP (r²SCAN, r²SCAN+rVV10, PBEsol, RPBE), 2 runs (176 to 177 atoms): 286 to 379 s each on 32 vCPUs (AMD EPYC, Intel Xeon).", "single points of a free atom or molecule in VASP, in several spin states (r²SCAN, r²SCAN+rVV10, PBEsol, RPBE) (1 atoms): 54 s on 16 vCPUs (AMD EPYC).", "r²SCAN single point in VASP, with Bader's charges by critic2 (176 atoms): 283 s on 32 vCPUs (AMD EPYC)."]}